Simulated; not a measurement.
{"formula": "Na2Al2Se3", "space_group": "C2/m", "property": "band gap", "method": {"name": "HSE06, without phonons or spin–orbit coupling, but for the values that name the coupling", "program": "dft", "known_error": "In our tests on 150 semiconductors to which it gave 1 to 4 eV, HSE06 missed the measured gap by 0.3 eV on average, and was up to about 1 eV too narrow in ionic ones."}, "notes": ["Coordinates of k are in the reciprocal axes of the conventional cell."], "structure": {"cell": {"a": 6.84, "b": 11.843, "c": 8.715, "beta": 105.11}, "sites": [["Na", "2a", 0, 0, 0], ["Na", "2d", 0, 0.5, 0.5], ["Na", "4g", 0, 0.3388, 0], ["Al", "8j", 0.0498, 0.1673, 0.6506], ["Se", "4i", 0.2453, 0, 0.764], ["Se", "8j", 0.2397, 0.1715, 0.2338]], "relaxed_in": "r²SCAN", "starting_structure": "a guess, made by putting other elements into another crystal's structure, and relaxing or resizing it with learned potentials"}, "values": {"band_gap_eV": 2.61, "gap_type": "indirect", "valence_top_at": "zone-boundary point k = (0, 0, 0.5)", "conduction_bottom_at": "zone-boundary point k = (0.5, 0.5, −0.5)", "least_direct_gap_eV": 2.78, "least_direct_gap_at": "zone-boundary point k = (0, 0, 0.5)", "band_gap_with_spin_orbit_eV": 2.6}, "ground_state": {"method": "r²SCAN", "program": "dft", "energy_above_hull_meV_per_atom": 15, "band_gap_eV": 2.24, "magnetic_order": "none"}, "notes_on_the_results": {"notes": ["The gap with spin–orbit coupling is HSE06's, less the 0.01 eV that the coupling takes from the gap in r²SCAN on this structure."]}, "run_times": {"this_property": ["HSE06 single point with band energies (14 atoms, 30 k-points, bands at 5 k-points): 17 s on 16 vCPUs (Intel Xeon).", "r²SCAN+SOC single point with band energies (14 atoms, 30 k-points, with a search for the band edges over many further k-points): 12 s on 16 vCPUs (AMD EPYC).", "Together these used 7.7 vCPU-minutes.", "Of these, the runs added for a study of the band edges with spin–orbit coupling (methods run: r²SCAN+SOC) used 3.2 vCPU-minutes.", "A calculation may also rest on runs that weren't added for it."]}}